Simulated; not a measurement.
{"formula": "Mn5S6", "space_group": "P-31c", "property": "altermagnetism and spin splitting", "method": {"name": "r²SCAN", "program": "dft", "known_error": "Its classing of a given order agreed with a second analysis for all 137 antiferromagnets in our tests, so it is as sure as the calculated order and structure."}, "notes": ["The remaining notes are on the crystal's structure and ground state.", "Without a U, r²SCAN can turn an insulating sulfide or selenide with moments into a metal, as r²SCAN did GaV₄S₈ in our tests, though most such metals had no gap in HSE06 either.", "r²SCAN can give a metal moments that are too large, or that the real one lacks, and can choose the wrong order.", "r²SCAN's large moments on Mn made several metals' volumes over 5% too large in our tests."], "caution": "The crystal's structure or ground state is in some doubt; see the notes after the results.", "values": {"is_altermagnet": false, "largest_spin_moment_within_a_sphere_μB": 4.11, "best_other_order_less_best_altermagnet_meV_per_magnetic_atom": -25}, "structure": {"cell": {"a": 6.178, "c": 11.762}, "sites": [["Mn", "2a", 0, 0, 0.25], ["Mn", "2b", 0, 0, 0], ["Mn", "2c", "1/3", "2/3", 0.25], ["Mn", "4f", "1/3", "2/3", 0.5136], ["S", "12i", 0.0133, 0.3362, 0.1215]], "relaxed_in": "r²SCAN", "starting_structure": "a guess, made by putting other elements into another crystal's structure, and relaxing or resizing it with learned potentials"}, "ground_state": {"method": "r²SCAN", "program": "dft", "energy_above_hull_meV_per_atom": 43, "magnetic_order": "antiferromagnetic", "kind_of_order_is_decided_in_this_method": false}, "notes_on_the_results": {"notes": ["In the calculated order, spins are opposed in all of the Mn1–Mn2 pairs at 2.94 Å and in all of the Mn3–Mn4 pairs at 3.10 Å. An element's sites are numbered as they come in the structure. The real crystal's pattern can be another.", "It isn't an altermagnet, since a translation takes one spin's atoms to the other's, which makes the two spins' bands the same at every k-point. Of the orders that were searched, the best altermagnet lies 25 meV per Mn higher. That compares the best order of each sort on the structure and k-points of the search's rougher runs, and so leaves out what each gains by relaxing.", "The remaining notes are on the crystal's structure and ground state.", "The magnetic order is undecided, since the lowest states are too close to rank with confidence.", "The magnetic order is in doubt, since the runs that ranked the orders may have filled the orbitals differently.", "In its magnetic order, a distortion strains the crystal by up to 1.9% and shifts atoms by up to 0.07 Å, which is averaged out in the structure that is given."]}}